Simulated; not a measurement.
{"series": "Pairs of F on a site of O with a defect on a site of Al in α-Al2O3, at the charge -1", "what_changes": "the partner", "about": "These values are gathered from the members' own records, and the series may have further members that aren't given here. A pair of members is compared in the methods that have both. The methods disagree on it if two put it in opposite orders, each by more than any stated margin, and it's otherwise too close to tell if one is within that margin. Signs are counted likewise. A percentage is null where the mean size is within the margin. Agreement between methods doesn't show that they're right.", "quantities": [{"quantity": "the relaxation volume with the Fermi level tied to the valence band's edge, in Å³", "methods_and_checks": ["Plane-wave PAW DFT, from supercells' stresses, with each method on its own lattice. Against measurements, and as a share of their mean size, HSE06 missed the volumes of 12 dopants in Si, Ge, GaAs and diamond by 20% on average, the pressure shifts of 16 levels in Si, Ge, GaAs and InP by 19%, and the traceless dipoles of 6 defects in Si and diamond by 26%, with every clear sign right. Most of those levels' shifts are largely the band's own. No other host was checked, and so no oxide or nitride."], "members": [{"member": "Ga on a site of Al", "HSE06": 14.4, "DD-r²SCAN": 13.8, "r²SCAN": 14.2}, {"member": "Hf on a site of Al", "HSE06": 15.2, "DD-r²SCAN": 14.9, "r²SCAN": 15.1}, {"member": "La on a site of Al", "HSE06": 21.9, "DD-r²SCAN": 21.6, "r²SCAN": 22.1}, {"member": "Y on a site of Al", "HSE06": 18.7, "DD-r²SCAN": 18.1, "r²SCAN": 18.6}, {"member": "Zr on a site of Al", "HSE06": 16.1, "DD-r²SCAN": 15.8, "r²SCAN": 16.1}, {"member": "a vacancy of Al", "HSE06": 3.9, "DD-r²SCAN": 3.6, "HSEsol": 3.4}], "agreement": {"margin": 0.7, "all methods": {"on_each_member's_sign": {"agree": 6, "disagree": 0}, "on_each_pair's_order": {"agree": 15, "disagree": 0}}, "DD-r²SCAN against HSE06": {"on_each_member's_sign": {"agree": 6, "disagree": 0}, "on_each_pair's_order": {"agree": 15, "disagree": 0}, "mean_difference": -0.4, "mean_absolute_difference_as_percent_of_the_mean_size": 2.7, "mean_absolute_difference_in_changes_between_members_as_percent_of_their_mean_size": 2.3}, "r²SCAN against HSE06": {"on_each_member's_sign": {"agree": 5, "disagree": 0}, "on_each_pair's_order": {"agree": 10, "disagree": 0}, "mean_difference": -0.04, "mean_absolute_difference_as_percent_of_the_mean_size": 0.7, "mean_absolute_difference_in_changes_between_members_as_percent_of_their_mean_size": 4.9}}}]}